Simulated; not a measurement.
{"formula": "BaB2Se4", "space_group": "Cc", "property": "infrared spectrum", "method": {"name": "r²SCAN+rVV10, from the harmonic vibrations at Γ and the Born charges, with the response to a field in r²SCAN", "program": "dft", "known_error": "In our tests of r²SCAN on 200 measured infrared and Raman lines of 41 crystals, half of the frequencies were within 1.6% and nine in ten within 7%, soft ones worst, but no intensity was compared with a measurement."}, "notes": ["By symmetry, the optical modes are 19A′ + 20A″, seen in both Raman and infrared spectra.", "Only a few kinds of bond are examined in naming a mode's motion, so it may also stretch others.", "The lines are at their harmonic, transverse frequencies. Stability away from Γ wasn't calculated. Intensities are areas, averaged over directions and for a mole of the formula as it's written. A relative one has the largest as 100. Brackets give the direction of the field that is absorbed. Only the main shares of the kinetic energy are given.", "The remaining notes are on the crystal's structure and ground state.", "The gap in r²SCAN+rVV10 is typically 20 to 30% too narrow, by our tests."], "caution": "Some of these results are doubtful; see the notes after them.", "values": {"infrared_active_lines": 39, "strongest_line_cm-1": 773, "its_intensity_km_per_mol": 353, "total_intensity_km_per_mol": 1801, "highest_polar_longitudinal_frequency_cm-1": 792, "lines": [{"frequency_cm-1": 46, "symmetry": "A′ (⊥ b)", "relative_intensity": 2, "raman_active": true, "kinetic_energy": "Se 64%, Ba 35%"}, {"frequency_cm-1": 54, "symmetry": "A″ (∥ b)", "relative_intensity": 5, "raman_active": true, "kinetic_energy": "Se 82%, Ba 15%"}, {"frequency_cm-1": 55, "symmetry": "A″ (∥ b)", "relative_intensity": 0, "raman_active": true, "kinetic_energy": "Ba 84%, Se 16%"}, {"frequency_cm-1": 63, "symmetry": "A″ (∥ b)", "relative_intensity": 1, "raman_active": true, "kinetic_energy": "Ba 84%, Se 15%"}, {"frequency_cm-1": 64, "symmetry": "A′ (⊥ b)", "relative_intensity": 5, "raman_active": true, "kinetic_energy": "Se 68%, Ba 30%"}, {"frequency_cm-1": 70, "symmetry": "A′ (⊥ b)", "relative_intensity": 9, "raman_active": true, "kinetic_energy": "Se 50%, Ba 47%"}, {"frequency_cm-1": 79, "symmetry": "A″ (∥ b)", "relative_intensity": 4, "raman_active": true, "kinetic_energy": "Se 77%, Ba 20%"}, {"frequency_cm-1": 81, "symmetry": "A′ (⊥ b)", "relative_intensity": 9, "raman_active": true, "kinetic_energy": "Se 59%, Ba 40%"}, {"frequency_cm-1": 86, "symmetry": "A′ (⊥ b)", "relative_intensity": 4, "raman_active": true, "kinetic_energy": "Ba 58%, Se 41%"}, {"frequency_cm-1": 94, "symmetry": "A″ (∥ b)", "relative_intensity": 4, "raman_active": true, "kinetic_energy": "Se 79%, Ba 19%"}, {"frequency_cm-1": 96, "symmetry": "A″ (∥ b)", "relative_intensity": 7, "raman_active": true, "kinetic_energy": "Se 80%, Ba 20%"}, {"frequency_cm-1": 108, "symmetry": "A′ (⊥ b)", "relative_intensity": 11, "raman_active": true, "kinetic_energy": "Se 76%, Ba 22%"}, {"frequency_cm-1": 111, "symmetry": "A″ (∥ b)", "relative_intensity": 1, "raman_active": true, "kinetic_energy": "Se 77%, Ba 21%"}, {"frequency_cm-1": 121, "symmetry": "A′ (⊥ b)", "relative_intensity": 3, "raman_active": true, "kinetic_energy": "Se 94%"}, {"frequency_cm-1": 126, "symmetry": "A″ (∥ b)", "relative_intensity": 2, "raman_active": true, "kinetic_energy": "Se 96%"}, {"frequency_cm-1": 143, "symmetry": "A′ (⊥ b)", "relative_intensity": 2, "raman_active": true, "kinetic_energy": "Se 95%"}, {"frequency_cm-1": 147, "symmetry": "A″ (∥ b)", "relative_intensity": 0, "raman_active": true, "kinetic_energy": "Se 91%"}, {"frequency_cm-1": 153, "symmetry": "A′ (⊥ b)", "relative_intensity": 1, "raman_active": true, "kinetic_energy": "Se 94%"}, {"frequency_cm-1": 159, "symmetry": "A″ (∥ b)", "relative_intensity": 0, "raman_active": true, "kinetic_energy": "Se 95%"}, {"frequency_cm-1": 160, "symmetry": "A′ (⊥ b)", "relative_intensity": 0, "raman_active": true, "kinetic_energy": "Se 94%"}, {"frequency_cm-1": 174, "symmetry": "A″ (∥ b)", "relative_intensity": 0, "raman_active": true, "kinetic_energy": "Se 95%"}, {"frequency_cm-1": 182, "symmetry": "A′ (⊥ b)", "relative_intensity": 2, "raman_active": true, "kinetic_energy": "Se 94%"}, {"frequency_cm-1": 222, "symmetry": "A″ (∥ b)", "relative_intensity": 0, "raman_active": true, "kinetic_energy": "Se 98%"}, {"frequency_cm-1": 235, "symmetry": "A′ (⊥ b)", "relative_intensity": 0, "raman_active": true, "kinetic_energy": "Se 100%"}, {"frequency_cm-1": 251, "symmetry": "A″ (∥ b)", "relative_intensity": 0, "raman_active": true, "kinetic_energy": "Se 99%"}, {"frequency_cm-1": 268, "symmetry": "A″ (∥ b)", "relative_intensity": 0, "raman_active": true, "kinetic_energy": "Se 99%"}, {"frequency_cm-1": 269, "symmetry": "A′ (⊥ b)", "relative_intensity": 0, "raman_active": true, "kinetic_energy": "Se 100%"}, {"frequency_cm-1": 364, "symmetry": "A′ (⊥ b)", "relative_intensity": 0, "raman_active": true, "kinetic_energy": "B 96%"}, {"frequency_cm-1": 370, "symmetry": "A″ (∥ b)", "relative_intensity": 0, "raman_active": true, "kinetic_energy": "B 96%"}, {"frequency_cm-1": 537, "symmetry": "A″ (∥ b)", "relative_intensity": 84, "raman_active": true, "kinetic_energy": "B 94%", "motion": "stretches B–Se"}, {"frequency_cm-1": 542, "symmetry": "A′ (⊥ b)", "relative_intensity": 24, "raman_active": true, "kinetic_energy": "B 94%", "motion": "stretches B–Se"}, {"frequency_cm-1": 576, "symmetry": "A″ (∥ b)", "relative_intensity": 2, "raman_active": true, "kinetic_energy": "B 92%", "motion": "stretches B–Se"}, {"frequency_cm-1": 579, "symmetry": "A′ (⊥ b)", "relative_intensity": 52, "raman_active": true, "kinetic_energy": "B 91%", "motion": "stretches B–Se"}, {"frequency_cm-1": 656, "symmetry": "A″ (∥ b)", "relative_intensity": 0, "raman_active": true, "kinetic_energy": "B 97%", "motion": "stretches B–Se"}, {"frequency_cm-1": 681, "symmetry": "A′ (⊥ b)", "relative_intensity": 38, "raman_active": true, "kinetic_energy": "B 94%", "motion": "stretches B–Se"}, {"frequency_cm-1": 762, "symmetry": "A′ (⊥ b)", "relative_intensity": 94, "raman_active": true, "kinetic_energy": "B 93%", "motion": "stretches B–Se"}, {"frequency_cm-1": 773, "symmetry": "A″ (∥ b)", "relative_intensity": 100, "raman_active": true, "kinetic_energy": "B 93%", "motion": "stretches B–Se"}, {"frequency_cm-1": 783, "symmetry": "A″ (∥ b)", "relative_intensity": 1, "raman_active": true, "kinetic_energy": "B 94%", "motion": "stretches B–Se"}, {"frequency_cm-1": 787, "symmetry": "A′ (⊥ b)", "relative_intensity": 38, "raman_active": true, "kinetic_energy": "B 94%", "motion": "stretches B–Se"}]}, "structure": {"cell": {"a": 6.927, "b": 16.517, "c": 6.38, "beta": 112.34}, "sites": [["Ba", "4a", 0, 0.1556, 0], ["B", "4a", 0.0821, 0.4798, 0.9101], ["B", "4a", 0.3109, 0.1352, 0.588], ["Se", "4a", 0.105, 0.2191, 0.5301], ["Se", "4a", 0.2712, 0.4854, 0.7311], ["Se", "4a", 0.3088, 0.0475, 0.7906], ["Se", "4a", 0.4904, 0.1399, 0.4133]], "relaxed_in": "r²SCAN+rVV10", "starting_structure": "a guess, made by putting other elements into another crystal's structure, and relaxing or resizing it with learned potentials"}, "ground_state": {"method": "r²SCAN+rVV10", "program": "dft", "energy_above_hull_meV_per_atom": 0, "magnetic_order": "none"}, "notes_on_the_results": {"notes": ["The second strongest line, at 762 cm⁻¹, is 94% as strong as the strongest, so a small error could make them change places.", "The Born charges, as means over directions and each element's atoms, are 2.80 for Ba, 1.34 for B and −1.37 for Se. A line's dipole needn't follow from the mean Born charges, since their principal values run from −0.20 to 2.27 for B and from −2.24 to −0.61 for Se."]}, "run_times": {"this_property": ["r²SCAN+rVV10 finite-difference Γ-point phonons with their ground state (14 atoms, 48 k-points): 3.3 min on 16 vCPUs (AMD EPYC).", "r²SCAN DFPT permittivity and Born charges with their ground state (14 atoms, 48 k-points, further k-points of its own for the field's response): 35 s on 16 vCPUs (AMD EPYC).", "Together these used 62 vCPU-minutes."]}}